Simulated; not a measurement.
{"series": "Local modes of C_i–F_i in silicon, by charge", "what_changes": "the charge", "about": "These values are gathered from the members' own records, and the series may have further members that aren't given here. A pair of members is compared in the methods that have both. The methods disagree on it if two put it in opposite orders, each by more than any stated margin, and it's otherwise too close to tell if one is within that margin. Signs are counted likewise. A percentage is null where the mean size is within the margin. Agreement between methods doesn't show that they're right.", "quantities": [{"quantity": "the harmonic wavenumber of the highest local vibrational mode of the defect's light atoms and their neighbours, in cm⁻¹", "methods_and_checks": ["Plane-wave PAW DFT in VASP, by finite displacements, in cells of 64 to 224 sites. Each method relaxes the defect itself, on one fixed lattice. A mode counts as local only outside the host's phonon bands, so a defect with none may still vibrate faster than one whose mode lies in a gap between them. Another method's value is for the mode that is highest in r²SCAN, though it may not be that method's own highest. It's r²SCAN's value times their ratio, which may be from a smaller cell or fewer k-points. A small v is a vacancy. For modes of heavier atoms, r²SCAN passed a check against 45 measured lines in semiconductors, with none in an oxide. It found no mode for one. Its harmonic values of the rest were 2.0% off on average and 9% at worst, and its changes between defects in one host were 8% off, with the right sign in 269 of the 270 that were over 3%. HSE06 was about 2% off, and PBEsol and RPBE 3 to 4% too low."], "members": [{"member": "-1", "note": "In r²SCAN it lies 84% above the host's phonon bands. The light atom with the largest share is C (83%), which is nearest to Si at 1.76 Å and Si at 1.81 Å.", "r²SCAN": 958.0, "HSE06": 968.0, "PBEsol": 941.0, "RPBE": 938.0}, {"member": "0", "note": "In r²SCAN it lies 71% above the host's phonon bands. The light atom with the largest share is C (80%), which is nearest to Si at 1.78 Å and Si at 1.85 Å.", "r²SCAN": 888.0, "HSE06": 891.0, "PBEsol": 882.0, "RPBE": 872.0}], "agreement": {"margin": 10.0, "all methods": {"on_each_member's_sign": {"agree": 2, "disagree": 0}, "on_each_pair's_order": {"agree": 1, "disagree": 0}}, "HSE06 against r²SCAN": {"on_each_member's_sign": {"agree": 2, "disagree": 0}, "on_each_pair's_order": {"agree": 1, "disagree": 0}, "mean_difference": 6.5, "mean_absolute_difference_as_percent_of_the_mean_size": 0.7, "mean_absolute_difference_in_changes_between_members_as_percent_of_their_mean_size": 10.0}, "PBEsol against r²SCAN": {"on_each_member's_sign": {"agree": 2, "disagree": 0}, "on_each_pair's_order": {"agree": 1, "disagree": 0}, "mean_difference": -11.5, "mean_absolute_difference_as_percent_of_the_mean_size": 1.2, "mean_absolute_difference_in_changes_between_members_as_percent_of_their_mean_size": 15.7}, "RPBE against r²SCAN": {"on_each_member's_sign": {"agree": 2, "disagree": 0}, "on_each_pair's_order": {"agree": 1, "disagree": 0}, "mean_difference": -18.0, "mean_absolute_difference_as_percent_of_the_mean_size": 2.0, "mean_absolute_difference_in_changes_between_members_as_percent_of_their_mean_size": 5.7}}}]}